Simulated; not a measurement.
{"formula": "Cu(AsF6)2", "space_group": "P-1", "property": "band gap", "method": {"name": "HSE06, without phonons or spin–orbit coupling", "program": "dft", "known_error": "In our tests on 44 magnetic insulators of 3d metals, HSE06 missed the measured gap, mostly an edge of absorption, by 0.7 eV on average, and was usually too wide."}, "notes": ["Whether the gap is direct is judged in the zone of the magnetic cell, which is twice as large as the crystal's primitive cell and folds its bands.", "Excitations within a partly filled d shell can absorb light far below this gap.", "The remaining notes are on the crystal's structure and ground state.", "r²SCAN+rVV10 can choose the wrong magnetic order, or give one to a crystal that really has none."], "values": {"band_gap_eV": 4.86, "gap_type": "direct", "least_direct_gap_eV": 4.86, "sizes_of_the_largest_moments_within_atomic_spheres_μB": {"Cu": 0.85}}, "structure": {"cell": {"a": 4.837, "b": 5.073, "c": 8.265, "alpha": 75.58, "beta": 88.39, "gamma": 64.06}, "sites": [["Cu", "1a", 0, 0, 0], ["As", "2i", 0.2326, 0.5075, 0.7368], ["F", "2i", 0.1552, 0.2781, 0.2749], ["F", "2i", 0.1993, 0.2597, 0.936], ["F", "2i", 0.2078, 0.2653, 0.6361], ["F", "2i", 0.2708, 0.7271, 0.8732], ["F", "2i", 0.2893, 0.7388, 0.5685], ["F", "2i", 0.3711, 0.7151, 0.2111]], "relaxed_in": "r²SCAN+rVV10", "starting_structure": "a guess, made by putting other elements into another crystal's structure, and relaxing or resizing it with learned potentials"}, "ground_state": {"method": "r²SCAN+rVV10", "program": "dft", "energy_above_hull_meV_per_atom": 0, "band_gap_eV": 1.36, "magnetic_order": "antiferromagnetic"}, "run_times": {"this_property": ["HSE06 single point with band energies (30 atoms, 24 k-points, bands at 4 k-points, spin-polarised): 91 s on 16 vCPUs (AMD EPYC)."]}}